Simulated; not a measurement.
{"property": "the segregation of a surface solute to a step, and its effect on the step's energy", "crystal": "fcc Cu", "terrace": "(100)", "step": "the step along [011]", "guest": "Ru", "series": ["Solutes at the step along [011] on Cu(100), by the guest", "Ru as a solute at steps, by the surface and its step"], "method": "Plane-wave PAW DFT in VASP 6.6.1, in r²SCAN+rVV10, PBEsol and RPBE, with the datasets Cu and Ru (made for PBE), a cutoff of 400 eV and 0.3 eV of first-order Methfessel–Paxton smearing, from which the energies are extrapolated to none. In rVV10, b is 11.95. PBEsol relaxed the atoms, keeping their symmetry, until no force passed 0.020 eV/Å, with rough real-space projectors and 12 k-points in the whole zone. Each method's energy is a single point on that structure, stretched to the method's own bulk lattice, on 20 k-points in PBEsol and as dense a mesh in the others. The guest began with 3 μB (shared over all its dataset's valence electrons) in every run, with collinear spins, from a density without spin. The guest's moment is that within its PAW sphere. There is no spin–orbit, zero-point or thermal term. No reconstruction was tried, though some real faces and edges have one. The slab is a (9 -1 1) vicinal face of 81 atoms, about 6 layers thick with its lowest 39 atoms held, whose terraces are 11.4 Å wide. It has one guest in each 7.6 Å along the steps. All sites share that cell and k-mesh, and the single points have a dipole correction.", "definitions": "The guest took the place of one Cu atom in the top layer: in the terrace's middle, in the step's edge, or in its foot, which is the lower terrace's first bare row. It was also added against the step, where the next row would begin, and in each sort of hollow in the terrace's middle. Those slabs have one more Cu atom, which is counted at the bulk metal's energy, as if it came from a kink. Deeper sites, kinks and pairs of guests weren't tried, and any of them may lie lower. The binding is the lowest energy in the terrace's middle less the lowest at the step, so a positive one means that the guest gathers at steps. The ratio of occupancies is the Boltzmann factor of that alone, for dilute guests in equilibrium. The change in the step's energy is for moving one guest from the terraces to each 7.6 Å of step. Distances are PBEsol's, with the edge and the terrace's plane taken at the unrelaxed sites, and neighbours' coordinates are along the step, across it towards the lower terrace, and up from the terrace. A change in the work function is from the clean slab's, is converged only to about 0.04 eV, and is left out where a run's density hadn't settled enough for that.", "known_errors": "This method missed our check against 30 observations of whether a guest gathers at steps, which asked it to beat always guessing steps. The sign of r²SCAN+rVV10's binding was right in 27 of the 29 that it was run on, and PBEsol's and RPBE's in 28 of 30, exactly as many as by that guess. Every wrong sign was that of a binding within about 0.06 eV of zero, and r²SCAN+rVV10's for Fe in Pt compared unlike magnetic states. The test is weak: only two of the observed guests stay on terraces, several were seen as rows and not as single atoms, and it doesn't test the binding's size. Those counts are for our usual k-mesh. On a denser one, r²SCAN+rVV10's binding of S on Cu(100) goes from just under zero to 0.02 eV, which makes that sign wrong too. The cell's size is the largest numerical error that we found. In PBEsol tests of guests on Cu, Mo and Ru, terraces about 1.5 times as wide moved the binding by 0.01 to 0.12 eV, which is 5 to 40% of those over 0.1 eV. From five to seven layers, that of Cu in Mo ranged from 0.30 to 0.35 eV. From five to eight, that of In in Cu fell from 0.13 to 0.09 eV, though on a denser k-mesh only from 0.11 to 0.10. Denser meshes moved four guests' bindings by at most 0.02 eV (17%), but that of S on a thinner slab of Cu(100) from 0.03 to 0.06 eV. For 40 guests on Cu and Ag that we chose for their sensitivity to the mesh, one 1.4 times as dense each way as our usual one moved the bindings by a median of 0.03 eV and by at most 0.05 eV, and those over 0.1 eV by 4 to 30%. On Al, a mesh 1.7 times as dense each way as our usual one moved them by up to 0.05 eV, which took that of Ag from 0.25 to 0.20 eV (20%). Relaxing in each method moved those of In and O on Cu, which have no spin, by under 0.01 eV (5%). In r²SCAN+rVV10 it lowered that of Mo in Cu, whose moment differs between methods, by 0.03 eV (19%). Randomly moved starts found no lower site in four cases.", "binding_to_the_step_eV": {"r²SCAN+rVV10": 0.33, "PBEsol": 0.48, "RPBE": 0.4}, "energies_relative_to_that_in_the_terrace_eV": {"in the edge": {"RPBE": 0.1}, "in the foot": {"r²SCAN+rVV10": -0.33, "PBEsol": -0.48, "RPBE": -0.4}, "added against the step": {"r²SCAN+rVV10": 0.6, "PBEsol": 0.82, "RPBE": 0.63}, "added on the terrace": {"r²SCAN+rVV10": 1.22, "PBEsol": 1.48, "RPBE": 1.15}}, "lowest_at_the_step": {"r²SCAN+rVV10": "in the foot", "PBEsol": "in the foot", "RPBE": "in the foot"}, "check_of_the_k_mesh": "On the relaxations' mesh, which is about 1.5 times as coarse each way, PBEsol's binding changes by -9 meV (2%), and its energies relative to the terrace by up to 81 meV.", "log10_of_the_ratio_of_the_best_step_site's_occupancy_to_the_best_terrace_site's": {"25 °C": {"r²SCAN+rVV10": 5.6, "PBEsol": 8.1, "RPBE": 6.8}, "200 °C": {"r²SCAN+rVV10": 3.5, "PBEsol": 5.1, "RPBE": 4.3}, "400 °C": {"r²SCAN+rVV10": 2.5, "PBEsol": 3.6, "RPBE": 3.0}}, "change_in_the_step's_energy_at_this_coverage_meV_per_ang": {"r²SCAN+rVV10": -44, "PBEsol": -64, "RPBE": -52}, "clean_step_energy_from_thicker_slabs_meV_per_ang": {"r²SCAN+rVV10": 71, "PBEsol": 65, "RPBE": 46}, "second_start_of_the_spin": "Where the guest kept a moment in r²SCAN+rVV10, that method began again from PBEsol's magnetic state, and the lower end counts. The two ends differed by up to 0.01 eV.", "sites": [{"site": 1, "place": "in the terrace", "nearest_atoms": "4 Cu beneath the surface at 2.52 Å and 4 Cu of the terrace at 2.52 to 2.54 Å", "above_the_terrace's_plane_ang": -0.02, "energy_relative_to_that_in_the_terrace_eV": {"r²SCAN+rVV10": 0.0, "PBEsol": 0.0, "RPBE": 0.0}, "change_in_the_work_function_eV": {"PBEsol": 0.08}, "moment_muB": {"r²SCAN+rVV10": 1.5, "PBEsol": 0.4, "RPBE": 1.2}, "neighbours_from_the_guest_ang": ["Cu -1.26 1.25 -1.78", "Cu 1.26 1.25 -1.78", "Cu 0.00 2.52 -0.01", "Cu -1.27 -1.28 -1.77", "Cu 1.27 -1.28 -1.77", "Cu 0.00 -2.53 0.01", "Cu 2.54 -0.02 -0.01", "Cu -2.54 -0.02 -0.01"]}, {"site": 2, "place": "in the edge", "nearest_atoms": "2 Cu beneath the surface at 2.47 Å, 1 Cu of the terrace at 2.48 Å, 2 Cu of the foot at 2.50 Å and 2 Cu of the edge at 2.54 Å", "beyond_the_edge_ang": -0.09, "above_the_edge_ang": -0.06, "energy_relative_to_that_in_the_terrace_eV": {"RPBE": 0.1}, "change_in_the_work_function_eV": {"PBEsol": 0.08}, "moment_muB": {"r²SCAN+rVV10": 1.6, "PBEsol": 0.6, "RPBE": 1.3}, "neighbours_from_the_guest_ang": ["Cu -1.27 -1.19 -1.76", "Cu 1.27 -1.19 -1.76", "Cu 0.00 -2.48 0.00", "Cu -1.27 1.40 -1.64", "Cu 1.27 1.40 -1.64", "Cu 2.54 0.04 -0.01", "Cu -2.54 0.04 -0.01"]}, {"site": 3, "place": "in the foot", "nearest_atoms": "2 Cu of the edge at 2.50 Å, 1 Cu of the terrace at 2.52 Å, 2 Cu of the foot at 2.54 Å and 5 Cu beneath the surface at 2.55 to 2.60 Å", "beyond_the_edge_ang": 1.3, "above_the_edge_ang": -1.71, "energy_relative_to_that_in_the_terrace_eV": {"r²SCAN+rVV10": -0.33, "PBEsol": -0.48, "RPBE": -0.4}, "change_in_the_work_function_eV": {"PBEsol": 0.09}, "moment_muB": {"r²SCAN+rVV10": 0.9, "PBEsol": 0.0, "RPBE": 0.0}, "neighbours_from_the_guest_ang": ["Cu 1.28 -1.37 1.65", "Cu -1.28 -1.37 1.65", "Cu 0.00 2.52 -0.08", "Cu 2.54 0.01 0.00", "Cu -2.54 0.01 0.00", "Cu -1.28 1.23 -1.84", "Cu 1.28 1.23 -1.84", "Cu 1.26 -1.29 -1.84", "Cu -1.26 -1.29 -1.84", "Cu 0.00 -2.59 -0.08"]}, {"site": 4, "place": "added against the step", "nearest_atoms": "2 Cu of the foot at 2.43 Å, 2 Cu of the terrace at 2.47 Å and 1 Cu of the edge at 2.49 Å", "beyond_the_edge_ang": 2.45, "energy_relative_to_that_in_the_terrace_eV": {"r²SCAN+rVV10": 0.6, "PBEsol": 0.82, "RPBE": 0.63}, "change_in_the_work_function_eV": {"PBEsol": -0.11}, "moment_muB": {"r²SCAN+rVV10": 2.0, "PBEsol": 1.5, "RPBE": 1.8}, "neighbours_from_the_guest_ang": ["Cu -1.32 -1.18 -1.66", "Cu 1.32 -1.18 -1.66", "Cu -1.29 1.36 -1.62", "Cu 1.29 1.36 -1.62", "Cu 0.00 -2.49 0.04"]}, {"site": 5, "place": "added on the terrace", "nearest_atoms": "4 Cu of the terrace at 2.39 Å", "above_the_terrace's_plane_ang": 1.49, "energy_relative_to_that_in_the_terrace_eV": {"r²SCAN+rVV10": 1.22, "PBEsol": 1.48, "RPBE": 1.15}, "change_in_the_work_function_eV": {"PBEsol": -0.26}, "moment_muB": {"r²SCAN+rVV10": 2.1, "PBEsol": 1.6, "RPBE": 1.9}, "neighbours_from_the_guest_ang": ["Cu 1.32 -1.32 -1.50", "Cu -1.32 -1.32 -1.50", "Cu 1.32 1.32 -1.50", "Cu -1.32 1.32 -1.50", "Cu 0.00 -0.01 -3.22"]}], "clean_slab_in_PBEsol": {"work_function_eV": 4.6, "atom_of_the_terrace": {"neighbours_within_3.0_ang": 8, "filled_d_states'_centre_relative_to_the_Fermi_level_eV": -2.42}, "atom_of_the_foot": {"neighbours_within_3.0_ang": 10, "filled_d_states'_centre_relative_to_the_Fermi_level_eV": -2.65}, "atom_of_the_edge": {"neighbours_within_3.0_ang": 7, "filled_d_states'_centre_relative_to_the_Fermi_level_eV": -2.4}}, "bulk_lattices_ang": {"r²SCAN+rVV10": {"a": 3.571}, "PBEsol": {"a": 3.57}, "RPBE": {"a": 3.677}}, "doubts": ["Some of these results are doubtful; see the notes after them."], "notes_on_the_results": {"doubts": ["The single points leave forces of up to 0.46 eV/Å in r²SCAN+rVV10, so relaxing further in that method would change the energy more than usual.", "In r²SCAN+rVV10 the guest's moment differs by up to 1.4 μB from that with which its site was relaxed, so the structure may not suit that state.", "In RPBE the guest's moment differs by up to 1.1 μB from that with which its site was relaxed, so the structure may not suit that state."]}, "run_times": ["r²SCAN+rVV10 fit of a bulk lattice, in VASP (1 atoms): 269 s on 16 vCPUs (AMD EPYC).", "PBEsol fit of a bulk lattice, in VASP (1 atoms): 50 s on 16 vCPUs (AMD EPYC).", "RPBE fit of a bulk lattice, in VASP (1 atoms): 55 s on 16 vCPUs (AMD EPYC).", "PBEsol relaxation of a slab, in VASP (27 atoms): 529 s on 16 vCPUs (AMD EPYC).", "PBEsol relaxation of a slab, in VASP, 5 runs (81 to 82 atoms): 1,794 to 4,018 s each on 32 vCPUs (AMD EPYC, Intel Xeon).", "PBEsol relaxation of a slab, in VASP, which ended unfinished (82 atoms): 8,363 s on 32 vCPUs (AMD EPYC).", "PBEsol single point of a slab, in VASP, 7 runs (81 to 82 atoms): 746 to 2,143 s each on 32 vCPUs (AMD EPYC, Intel Xeon).", "r²SCAN+rVV10 single point of a slab, in VASP, 10 runs (81 to 82 atoms): 2,712 to 10,787 s each on 32 vCPUs (AMD EPYC, Intel Xeon).", "RPBE single point of a slab, in VASP, 5 runs (81 to 82 atoms): 1,672 to 2,658 s each on 32 vCPUs (AMD EPYC, Intel Xeon)."]}